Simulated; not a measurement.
{"what": "One H atom of 5 eV hits bare MgO(100), along the normal, as an ion from a plasma would", "aimed_at": "a point 0.1 Å from the highest Mg atom", "series": "Other records change one of the energy, the projectile, the angle, the aim and the surface.", "method": "Born–Oppenheimer dynamics on r²SCAN forces from plane-wave PAW DFT in VASP, at a cutoff of 400 eV, with the PAW files Mg_pv, O_GW_new and H_GW, the Γ point, Gaussian smearing of 0.08 eV and no dipole correction. Our script moved the atoms by velocity Verlet, with a varying time step. The slab was relaxed in r²SCAN, to forces of 0.03 eV/Å, and starts at rest, with no thermal or zero-point motion. The H arrives as a neutral atom with 5 eV far from the surface, and stands for an ion that has been neutralised on its way in. It starts spin-polarised, and the total spin is free to change. The atoms at the slab's back are on weak springs, with friction and a mass of at least 16 daltons, so that they take up the shock as a deep solid would. Atoms over 4.7 Å to the side of the first contact have a weaker friction, which takes up what would have spread sideways, unless the projectile has touched them or they're off their sites. Spin-polarised states are tried as atoms come loose. They're also tried every 70 steps while a bond is broken. If a trial's state is lower, and the atom or group that gains the moment is loose, that gets the difference back as motion, having been pulled back by too high a state. Otherwise the difference is lost. Whatever comes clear of the slab is taken out of the cell, and its energy is corrected for the rest of its way by calculating it and the slab apart. The run ends 60 fs after the last atom had 1 eV or was on its way out, or at a limit of time or steps. It goes on for up to 510 fs after the hardest collision while a halogen, or a projectile heavier than He, is driven in and most of the energy is potential, since it may then rebound. If a bond has changed, an atom other than H is over 2 Å from its place, or the slab has gained or lost an atom, it's then relaxed with its back held, which is a sudden quench.", "surface": "The slab was cut from the bulk crystal, with 3 planes, of which the lowest is held. Its back is bare and relaxed. For this impact it was thickened by 6.2 Å of its crystal. The cell is Mg₉₆O₉₆, over 141 Å², and 10.5 Å thick. Here only 32 atoms count as its back, and the rest are free.", "known_errors": "This is one trajectory, and no yield or mean. The first collision changes smoothly with the aim and the energy, but what leaves and what damage stays can change wholly with a shift of a few tenths of an Å, as a real surface's vibrations would bring. The surface is undamaged, where one under a plasma is soon disordered. The electrons stay in their ground state, so an ion's neutralisation energy and any heating of the electrons are left out. The usual cells' sizes and frictions were tested with the learned potential NEP89 and a ZBL repulsion, on 780 impacts of Ar at 25 to 75 eV on 13 surfaces, against cells of about 800 to 1,500 atoms, which for the amorphous ones were wider but no deeper. The projectile's fate was the same in 97%, and the energy that it kept differed by a mean 0.4% of the impact's. Where either cell lost an atom off its top, both lost as many in about 70%. The counts of broken bonds differed by 28% of their mean. This sort of impact hasn't been checked against measurements.", "depths": "Depths count down from the host's top, which is the highest atom of its own elements in the slab at rest, outside any loose molecule, and are negative above that. Bonds are judged by distance.", "first_atoms_near_the_line_of_flight_in_r²SCAN": [{"atom": "Mg", "depth_Å": 0.04, "off_the_line_by_Å": 0.1, "bonded_to": "5 O", "its_shortest_bond_Å": 2.06, "Bader_charge_e": 1.73}, {"atom": "O", "depth_Å": 2.11, "off_the_line_by_Å": 0.09, "bonded_to": "6 Mg", "its_shortest_bond_Å": 2.06, "Bader_charge_e": -1.73}, {"atom": "Mg", "depth_Å": 4.2, "off_the_line_by_Å": 0.1, "bonded_to": "6 O", "its_shortest_bond_Å": 2.09, "Bader_charge_e": 1.73}, {"atom": "O", "depth_Å": 6.3, "off_the_line_by_Å": 0.09, "bonded_to": "6 Mg", "its_shortest_bond_Å": 2.09, "Bader_charge_e": -1.73}], "outcome_in_r²SCAN": "The H is reflected, and keeps 4.37 eV (87.5% of its energy). Nothing else leaves within 79 fs. No bond is left broken or new.", "the_trajectory_in_r²SCAN": {"fs": 79, "steps": 84, "the_projectile's_greatest_depth_Å": -1.02, "its_closest_approaches_Å": {"Mg": 1.09, "O": 2.21}, "what_came_clear": [{"what": "H", "through": "the top", "clear_after_fs": 18, "kinetic_energy_far_away_eV": 4.37, "degrees_from_the_normal": 20, "turned_by_degrees": 160, "cost_of_the_rest_of_its_way_when_taken_out_eV": 0.04}], "greatest_kinetic_energy_of_one_of_the_slab's_atoms_eV": {"Mg": {"in_the_trajectory": 0.61, "from_a_head-on_collision_of_two_free_atoms": 0.76}, "O": {"in_the_trajectory": 0.1, "from_a_head-on_collision_of_two_free_atoms": 1.12}}, "where_the_energy_is_at_the_end_eV": {"the_motion_of_all_that_left": 4.37, "the_motion_of_all_that_stayed": 0.37, "potential_energy": 0.27, "taken_up_by_friction": 0.01, "lost_by_the_total's_error": -0.03}, "some_steps": {"columns": ["fs", "the projectile's depth, Å", "its kinetic energy, eV", "its nearest atom, Å", "the slab's kinetic energy, eV", "the potential energy, eV"], "rows": [[0.3, -3.31, 5.04, "Mg 3.35", 0.0, -0.04], [2.3, -2.68, 5.1, "Mg 2.72", 0.0, -0.09], [4.3, -2.05, 5.12, "Mg 2.09", 0.0, -0.13], [6.4, -1.42, 4.13, "Mg 1.47", 0.0, 0.87], [8.7, -1.02, 0.09, "Mg 1.09", 0.19, 4.78], [10.3, -1.23, 2.81, "Mg 1.34", 0.53, 1.67], [12.7, -1.84, 4.48, "Mg 2.03", 0.61, -0.06], [14.8, -2.43, 4.48, "Mg 2.70", 0.54, 0.01], [17.0, -3.02, 4.42, "O 3.30", 0.46, 0.15], [58.4, null, null, null, 0.43, 0.22]]}}, "the_hardest_collision": {"about": "The step with the greatest force on the projectile, before anything had left. Its potential energy counts from the slab at rest and the projectile far away, and is a single point in each method on r²SCAN's structures.", "fs": 8.7, "depth_Å": -1.02, "nearest_atom": "Mg", "distance_Å": 1.09, "r²SCAN_force_eV_per_Å": 19.0, "the_projectile's_kinetic_energy_eV": 0.09, "potential_energy_eV": {"r²SCAN": 4.78, "r²SCAN+rVV10": 4.74, "PBEsol": 4.63, "RPBE": 4.94}, "the_methods'_spread": "0.31 eV, which is 6% of the impact's energy"}, "starting_structure": {"about": "36 atoms at and beneath the first contact, relaxed in r²SCAN. All places are in Cartesian Å, with x and y from the aim, and z from the host's top. The line of flight crosses x = y = 0 at z = -0.04.", "cell": [[11.866, 0.0, 0.0], [0.0, 11.866, 0.0], [0.0, 0.0, 24.5]], "r²SCAN_gap_on_these_k-points_eV": 4.3, "atoms": ["O 1.40 1.46 0.00", "O 1.40 -1.51 0.00", "O -1.57 1.46 0.00", "O -1.57 -1.51 0.00", "O 4.37 1.46 0.00", "O 4.37 -1.51 0.00", "O 1.40 4.42 0.00", "O 1.40 -4.48 0.00", "O -1.57 4.42 0.00", "Mg -0.09 -0.03 -0.04", "Mg 2.87 -0.03 -0.04", "Mg -0.09 2.93 -0.04", "Mg -0.09 -3.00 -0.04", "Mg -3.06 -0.03 -0.04", "Mg 2.87 2.93 -0.04", "Mg 2.87 -3.00 -0.04", "Mg -3.06 2.93 -0.04", "Mg -3.06 -3.00 -0.04", "Mg 1.39 1.45 -2.10", "Mg 1.39 -1.52 -2.10", "Mg -1.57 1.45 -2.10", "Mg -1.57 -1.52 -2.10", "O -0.09 -0.03 -2.11", "O 2.88 -0.03 -2.11", "O -0.09 2.94 -2.11", "O -0.09 -3.00 -2.11", "O -3.05 -0.03 -2.11", "O 2.88 2.94 -2.11", "O 2.88 -3.00 -2.11", "O -3.05 2.94 -2.11", "O -3.05 -3.00 -2.11", "Mg -0.09 -0.03 -4.20", "O 1.40 1.46 -4.19", "O 1.40 -1.51 -4.19", "O -1.57 1.46 -4.19", "O -1.57 -1.51 -4.19"]}, "run_times": ["r²SCAN relaxation in VASP (192 atoms): 1,976 s on 32 vCPUs (AMD EPYC).", "single points of a free atom or molecule in VASP, in several spin states (r²SCAN) (1 atoms): 30 s on 16 vCPUs (AMD EPYC).", "a leg of a r²SCAN trajectory in VASP, 3 runs (193 atoms): 2,020 to 7,419 s each on 32 vCPUs (AMD EPYC).", "single points in VASP (r²SCAN, r²SCAN+rVV10, PBEsol, RPBE), 2 runs (192 to 193 atoms): 692 to 963 s each on 32 vCPUs (AMD EPYC).", "single points of a free atom or molecule in VASP, in several spin states (r²SCAN, r²SCAN+rVV10, PBEsol, RPBE) (1 atoms): 65 s on 16 vCPUs (AMD EPYC).", "r²SCAN single point in VASP, with Bader's charges by critic2 (192 atoms): 339 s on 32 vCPUs (AMD EPYC)."]}